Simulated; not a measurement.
{"material": "P-3m1 SrMg₂Bi₂(0001) on I-42d MgGeAs₂(110)", "family": "junctions of semiconductors and insulators", "design": {"substrate": "MgGeAs2", "film": "SrMg2Bi2", "fit": 1}, "method": "One abrupt interface between two stoichiometric slabs in vacuum, at 0 K, with the film strained to the substrate. Indices are on the axes of each space group's standard setting. Each crystal was relaxed beforehand in r²SCAN+rVV10 in VASP. The learned potential PET-MAD ranked its faces and endings, and with D3 chose the arrangement, and but for magnetic metals and some other magnets set the film's thinning and inner displacements and each slab's far face, which DFT holds as they are. r²SCAN+rVV10 in our DFT code (PAW, 480 eV, dipole correction) relaxed up to 6 Å on each side of the interface, and the same atoms of each slab alone, for up to three pairs of endings. The values are those of the pair with the highest work of separation less the cost of its two cuts, which is the potential's less what the bare slabs gain in DFT. Band edges are those of the unstrained bulk crystals in HSE06, plus any spin–orbit shift, lined up by the atoms' potentials in each slab's middle, and followed to the interface along any field there. The spin–orbit shifts of SrMg₂Bi₂ are HSE06's own, on that build. They're how far the whole zone's edges move, against the mean potential, when the coupling is turned on. The spin–orbit shifts of MgGeAs₂ are from r²SCAN in VASP.", "check_against_measurements": {"summary": "The valence offsets were compared with published measurements on 103 pairs, whatever face was measured, and the conduction offsets on 40, many of them derived from measured gaps. They were 0.91 and 0.93 eV off (root mean square). Half of the valence offsets were within 0.38 eV, but 19 missed by over 1 eV, and the worst by 3.9 eV. Sorted afterwards, those with a face that is said to be made neutral by a partly filled plane, or with a warning of a field, did no better than predicting no change, and those with a gap of over 6 eV were about 1.2 eV off. The work and the dipole are unchecked. About a fifth of the library was added after this comparison: most of its magnets, ordered alloys and semimetals, every crystal of over 24 atoms, and those with Pr, Nd or a noble gas.", "properties": {"valence offset": {"bar": "missed, with a mean error in a change of 0.92 eV, against a bar of 0.35 and 1.76 for predicting no change", "least_change_taken_as_resolved": "0.95 eV"}, "conduction offset": {"bar": "missed, with a mean error in a change of 0.70 eV, against a bar of 0.35 and 1.42 for predicting no change", "least_change_taken_as_resolved": "0.95 eV"}}}, "known_limit": "Our DFT code often warns that a k-mesh, which is shifted off Γ, lacks the crystal's symmetry. For 107 bulk crystals with that warning, the HSE06 gaps were within 0.1 eV of VASP's. Its effect on the slabs is untested.", "warnings": ["Nothing tests how far the two crystals would react in time, or whether this interface could be grown. Other faces, endings or oxygen contents can give very different values."], "caution": "Some of these results are doubtful; see the notes after them.", "substrate": {"formula": "MgGeAs2", "space_group": "I-42d", "lattice_lengths_A": [5.944, 5.944, 11.071], "face": "(110)", "cells_in_the_ending": 1, "outer_planes_before_relaxing": "MgGeAs₂, MgGeAs₂ at 2.2 Å", "on_the_relaxed_bare_face": "each element's outermost atom lies at a depth of 0.0 Å for As, 0.8 Å for Mg and 0.9 Å for Ge", "hse06_gap_eV": 1.51, "r2scan_rvv10_gap_without_spin_orbit_coupling_eV": 1.25, "spin_orbit_coupling_included": true, "bare_ionisation_energy_eV": 5.35, "bare_electron_affinity_eV": 3.84}, "film": {"formula": "SrMg2Bi2", "space_group": "P-3m1", "lattice_lengths_A": [4.796, 4.796, 7.939], "face": "(0001)", "cells_in_the_ending": 1, "outer_planes_before_relaxing": "Mg, Bi at 1.0 Å, Sr at 3.0 Å", "on_the_relaxed_bare_face": "each element's outermost atom lies at a depth of 0.0 Å for Mg, 0.6 Å for Bi and 2.7 Å for Sr", "note": "The lattice lengths are the unstrained crystal's, and the bare levels the strained film's.", "hse06_gap_eV": 0.48, "r2scan_rvv10_gap_without_spin_orbit_coupling_eV": 1.14, "spin_orbit_coupling_included": true, "bare_ionisation_energy_eV": 3.39, "bare_electron_affinity_eV": 2.91}, "fit": "7 cells of SrMg₂Bi₂(0001) on 3 of MgGeAs₂(110), with [1-100] along [1-10], in 139.6 Å² and 237 atoms; the film is strained by +1.2% and −1.1% in the plane and +0.1% along its normal", "values": {"valence_offset_eV": 0.83, "conduction_offset_eV": -0.2, "work_of_separation_J_per_m2": 0.72, "shortest_distance_across_A": 2.51, "interface_dipole_eV": -1.12, "alignment": "straddling (type I), with the lower conduction edge in SrMg₂Bi₂ and the higher valence edge in SrMg₂Bi₂"}, "standard_errors": {}, "definitions": {"valence_offset_eV": "The film's valence edge less the substrate's.", "conduction_offset_eV": "The film's conduction edge less the substrate's.", "work_of_separation_J_per_m2": "The energy to part the interface into two relaxed slabs, with the film still strained.", "shortest_distance_across_A": "The shortest distance between an atom of the substrate and one of the film.", "interface_dipole_eV": "How far joining raises the film's levels against the substrate's, from where a common vacuum level puts them."}, "search": ["the learned potential PET-MAD, with D3's dispersion, relaxed 32 placings, and has a work of separation of 0.81 J/m² for this one", "MgGeAs₂ ends, before relaxing and in one cell of its face, in MgGeAs₂, MgGeAs₂ at 2.2 Å", "SrMg₂Bi₂ ends, before relaxing and in one cell of its face, in Mg, Bi at 1.0 Å, Sr at 3.0 Å"], "other_endings": [], "bonding": "shortest distance across 2.51 Å (Mg–As, the film's atom first); contacts within 1.17 times their covalent radii and 0.7 Å of both atoms' shortest: Mg–As 4.3 per nm² at 2.51–2.79 Å, Bi–Ge 1.4 per nm² at 2.89–3.02 Å, Mg–Ge 0.7 per nm² at 2.92 Å, Bi–Mg 1.4 per nm² at 3.10–3.24 Å, Mg–Mg 0.7 per nm² at 3.27 Å", "structure": {"cell_A": [[5.084, 6.695, 0.0], [-15.767, 6.695, 0.0], [0.0, 0.0, 60.48]], "symbols": "As Mg Ge As As Mg Ge As As Mg Ge As As Mg Ge As As Mg Ge As As Mg Ge As As Mg Ge As As Mg Ge As As Mg Ge As As Mg Ge As As Mg Ge As As Mg Ge As As Mg Ge As As Mg Ge As As Mg Ge As As Mg Ge As As Mg Ge As As Mg Ge As As Mg Ge As As Mg Ge As As Mg Ge As As Mg Ge As As Mg Ge As As Mg Ge As As Mg Ge As As Mg Ge As As Mg Ge As As Mg Ge As As Mg Ge As As Mg Ge As As Mg Ge As As Mg Ge As As Mg Ge As Mg Bi Sr Bi Mg Mg Bi Sr Bi Mg Mg Bi Sr Bi Mg Mg Bi Sr Bi Mg Mg Bi Sr Bi Mg Mg Bi Sr Bi Mg Mg Bi Sr Bi Mg Mg Bi Sr Bi Mg Mg Bi Sr Bi Mg Mg Bi Sr Bi Mg Mg Bi Sr Bi Mg Mg Bi Sr Bi Mg Mg Bi Sr Bi Mg Mg Bi Sr Bi Mg Mg Bi Sr Bi Mg Mg Bi Sr Bi Mg Mg Bi Sr Bi Mg Mg Bi Sr Bi Mg Mg Bi Sr Bi Mg Mg Bi Sr Bi Mg Mg Bi Sr Bi Mg", "substrate_atoms": 132, "positions_from_the_learned_potential_A": [[-6.35, 7.33, 7.59], [-6.0, 9.78, 8.36], [-15.28, 6.54, 8.45], [-8.68, 4.19, 7.96], [-2.93, 7.57, 9.97], [-12.34, 6.7, 9.98], [-9.73, 10.01, 10.08], [-7.43, 10.81, 10.25], [-9.02, 4.09, 12.1], [5.07, 6.69, 12.22], [-6.25, 10.05, 12.23], [-6.37, 7.61, 12.28], [-7.31, 10.96, 14.21], [-9.75, 10.04, 14.31], [-12.29, 6.7, 14.31], [-3.03, 7.45, 14.42], [-6.51, 7.45, 16.31], [-6.28, 10.04, 16.42], [-10.68, 13.39, 16.42], [-8.92, 4.27, 16.52], [-2.91, 7.61, 18.41], [-12.29, 6.7, 18.52], [-9.75, 10.04, 18.52], [-7.44, 10.8, 18.62], [-9.05, 4.1, 20.52], [-10.68, 13.39, 20.62], [-6.28, 10.04, 20.62], [-6.38, 7.61, 20.72], [-7.31, 10.96, 22.62], [-9.75, 10.04, 22.72], [-12.29, 6.7, 22.72], [-3.03, 7.45, 22.83], [-6.53, 7.47, 24.68], [-6.26, 10.07, 24.86], [5.07, 6.68, 24.84], [-8.89, 4.27, 24.94], [-2.93, 7.61, 26.75], [-12.29, 6.76, 26.92], [-9.72, 10.07, 26.93], [-7.44, 10.87, 27.06], [-9.13, 4.16, 28.85], [-8.57, 6.7, 29.01], [-6.34, 10.01, 29.04], [-6.19, 7.63, 29.03], [-13.3, 7.33, 7.59], [-12.95, 9.78, 8.36], [-1.38, 6.54, 8.45], [-10.55, 10.88, 7.96], [-9.88, 7.57, 9.97], [1.56, 6.7, 9.98], [-0.91, 3.31, 10.08], [1.39, 4.11, 10.25], [-10.89, 10.78, 12.1], [-1.88, 6.69, 12.22], [-13.2, 10.05, 12.23], [-13.32, 7.61, 12.28], [1.5, 4.27, 14.21], [-0.93, 3.35, 14.31], [1.61, 6.7, 14.31], [-9.98, 7.45, 14.42], [-13.46, 7.45, 16.31], [-13.23, 10.04, 16.42], [-1.87, 6.7, 16.42], [-10.79, 10.96, 16.52], [-9.86, 7.61, 18.41], [1.61, 6.7, 18.52], [-0.93, 3.35, 18.52], [1.38, 4.1, 18.62], [-10.92, 10.8, 20.52], [-1.87, 6.7, 20.62], [-13.23, 10.04, 20.62], [-13.33, 7.61, 20.72], [1.5, 4.27, 22.62], [-0.93, 3.35, 22.72], [1.61, 6.7, 22.72], [-9.98, 7.45, 22.83], [-13.47, 7.45, 24.71], [2.54, 3.35, 24.83], [-1.84, 6.68, 24.79], [-10.78, 10.95, 24.92], [-9.83, 7.64, 26.86], [1.52, 6.75, 26.96], [-0.82, 3.29, 26.88], [1.43, 4.16, 27.01], [-10.78, 10.66, 29.01], [-15.64, 6.66, 29.09], [2.52, 3.42, 29.1], [-13.29, 7.72, 29.02], [0.6, 7.33, 7.59], [-4.13, 3.09, 8.36], [-8.33, 6.54, 8.45], [-1.73, 4.19, 7.96], [-1.06, 0.88, 9.97], [-5.39, 6.7, 9.98], [-2.78, 10.01, 10.08], [-5.56, 4.11, 10.25], [-2.07, 4.09, 12.1], [-8.83, 6.69, 12.22], [-4.39, 3.35, 12.23], [0.58, 7.61, 12.28], [-5.45, 4.27, 14.21], [-2.8, 10.04, 14.31], [-5.34, 6.7, 14.31], [-1.16, 0.75, 14.42], [0.44, 7.45, 16.31], [-4.41, 3.35, 16.42], [-8.82, 6.7, 16.42], [-1.97, 4.27, 16.52], [-1.04, 0.92, 18.41], [-5.34, 6.7, 18.52], [-2.8, 10.04, 18.52], [-5.57, 4.1, 18.62], [-2.1, 4.1, 20.52], [-8.82, 6.7, 20.62], [-4.41, 3.35, 20.62], [0.57, 7.61, 20.72], [-5.45, 4.27, 22.62], [-2.8, 10.04, 22.72], [-5.34, 6.7, 22.72], [-1.16, 0.75, 22.83], [0.44, 7.5, 24.7], [-4.46, 3.41, 24.91], [-8.83, 6.71, 24.85], [-1.98, 4.25, 24.93], [-1.06, 0.86, 26.86], [-5.37, 6.72, 26.85], [-7.87, 3.34, 26.96], [-5.58, 4.13, 27.23], [-2.01, 3.95, 28.9], [-1.55, 6.49, 28.58], [-4.31, 3.14, 29.1], [0.71, 7.45, 29.36], [-7.48, 11.13, 52.89], [-4.73, 10.82, 52.32], [-6.42, 8.59, 50.2], [-7.46, 11.15, 48.17], [-4.72, 10.84, 47.2], [-7.47, 11.14, 45.21], [-4.73, 10.83, 44.25], [-6.42, 8.6, 42.24], [-7.46, 11.15, 40.22], [-4.72, 10.84, 39.26], [-7.47, 11.14, 37.27], [-4.73, 10.83, 36.31], [-6.4, 8.64, 34.19], [-7.26, 11.0, 31.69], [-9.37, 4.06, 31.43], [-0.58, 0.61, 52.89], [-13.59, 6.99, 52.32], [-10.2, 11.46, 50.2], [-0.56, 0.63, 48.17], [-13.58, 7.01, 47.2], [-0.57, 0.62, 45.21], [-13.59, 7.0, 44.25], [-10.2, 11.47, 42.24], [-0.56, 0.63, 40.22], [-13.58, 7.01, 39.26], [-0.57, 0.62, 37.27], [-13.59, 7.0, 36.31], [-10.19, 11.52, 34.27], [-0.54, 0.51, 32.05], [-13.3, 7.1, 31.44], [-11.91, 9.21, 52.89], [-9.16, 8.91, 52.32], [-10.85, 6.68, 50.2], [-11.89, 9.23, 48.17], [-9.15, 8.93, 47.2], [-11.91, 9.23, 45.21], [-9.16, 8.92, 44.25], [-10.85, 6.68, 42.24], [-11.89, 9.23, 40.22], [-9.15, 8.93, 39.26], [-11.91, 9.23, 37.27], [-9.16, 8.92, 36.31], [-10.83, 6.67, 34.29], [-11.93, 9.3, 32.73], [-9.62, 9.3, 31.09], [-4.36, 3.48, 52.89], [-1.6, 3.17, 52.32], [1.79, 7.63, 50.2], [-4.34, 3.5, 48.17], [-1.59, 3.19, 47.2], [-4.35, 3.49, 45.21], [-1.6, 3.18, 44.25], [1.79, 7.64, 42.24], [-4.34, 3.5, 40.22], [-1.59, 3.19, 39.26], [-4.35, 3.49, 37.27], [-1.6, 3.18, 36.31], [1.86, 7.63, 34.22], [-4.4, 3.75, 31.9], [-1.42, 3.22, 31.35], [0.08, 5.39, 52.89], [2.83, 5.08, 52.32], [1.14, 2.85, 50.2], [0.09, 5.41, 48.17], [2.84, 5.1, 47.2], [0.08, 5.4, 45.21], [2.83, 5.09, 44.25], [1.14, 2.86, 42.24], [0.09, 5.41, 40.22], [2.84, 5.1, 39.26], [0.08, 5.4, 37.27], [2.83, 5.09, 36.31], [1.06, 2.77, 34.32], [0.09, 5.36, 32.62], [2.63, 4.94, 31.34], [-8.13, 6.34, 52.89], [-5.38, 6.04, 52.32], [-7.07, 3.81, 50.2], [-8.12, 6.36, 48.17], [-5.37, 6.06, 47.2], [-8.13, 6.36, 45.21], [-5.38, 6.05, 44.25], [-7.07, 3.81, 42.24], [-8.12, 6.36, 40.22], [-5.37, 6.06, 39.26], [-8.13, 6.36, 37.27], [-5.38, 6.05, 36.31], [-7.06, 3.93, 34.21], [-8.3, 6.66, 32.15], [-5.48, 6.52, 31.25], [-3.7, 8.26, 52.89], [-0.95, 7.95, 52.32], [-2.64, 5.72, 50.2], [-3.68, 8.28, 48.17], [-0.94, 7.97, 47.2], [-3.7, 8.27, 45.21], [-0.95, 7.96, 44.25], [-2.64, 5.73, 42.24], [-3.68, 8.28, 40.22], [-0.94, 7.97, 39.26], [-3.7, 8.27, 37.27], [-0.95, 7.96, 36.31], [-2.65, 5.73, 34.3], [-3.5, 8.26, 32.45], [-0.78, 7.88, 31.53]], "relaxed_positions_A": [[-6.35, 7.33, 7.59], [-6.0, 9.78, 8.36], [-15.28, 6.54, 8.45], [-8.68, 4.19, 7.96], [-2.93, 7.57, 9.97], [-12.34, 6.7, 9.98], [-9.73, 10.01, 10.08], [-7.43, 10.81, 10.25], [-9.02, 4.09, 12.1], [5.07, 6.69, 12.22], [-6.25, 10.05, 12.23], [-6.37, 7.61, 12.28], [-7.31, 10.96, 14.21], [-9.75, 10.04, 14.31], [-12.29, 6.7, 14.31], [-3.03, 7.45, 14.42], [-6.51, 7.45, 16.31], [-6.28, 10.04, 16.42], [-10.68, 13.39, 16.42], [-8.92, 4.27, 16.52], [-2.91, 7.61, 18.41], [-12.29, 6.7, 18.52], [-9.75, 10.04, 18.52], [-7.44, 10.8, 18.62], [-9.05, 4.1, 20.52], [-10.68, 13.39, 20.62], [-6.28, 10.04, 20.62], [-6.38, 7.61, 20.72], [-7.31, 10.96, 22.62], [-9.75, 10.04, 22.72], [-12.29, 6.7, 22.72], [-3.03, 7.45, 22.83], [-6.53, 7.47, 24.68], [-6.26, 10.06, 24.85], [5.06, 6.69, 24.84], [-8.89, 4.26, 24.93], [-2.94, 7.6, 26.76], [-12.31, 6.73, 26.84], [-9.74, 10.06, 26.89], [-7.46, 10.84, 27.04], [-9.12, 4.16, 28.84], [-8.6, 6.69, 28.96], [-6.32, 10.01, 29.01], [-6.22, 7.64, 29.05], [-13.3, 7.33, 7.59], [-12.95, 9.78, 8.36], [-1.38, 6.54, 8.45], [-10.55, 10.88, 7.96], [-9.88, 7.57, 9.97], [1.56, 6.7, 9.98], [-0.91, 3.31, 10.08], [1.39, 4.11, 10.25], [-10.89, 10.78, 12.1], [-1.88, 6.69, 12.22], [-13.2, 10.05, 12.23], [-13.32, 7.61, 12.28], [1.5, 4.27, 14.21], [-0.93, 3.35, 14.31], [1.61, 6.7, 14.31], [-9.98, 7.45, 14.42], [-13.46, 7.45, 16.31], [-13.23, 10.04, 16.42], [-1.87, 6.7, 16.42], [-10.79, 10.96, 16.52], [-9.86, 7.61, 18.41], [1.61, 6.7, 18.52], [-0.93, 3.35, 18.52], [1.38, 4.1, 18.62], [-10.92, 10.8, 20.52], [-1.87, 6.7, 20.62], [-13.23, 10.04, 20.62], [-13.33, 7.61, 20.72], [1.5, 4.27, 22.62], [-0.93, 3.35, 22.72], [1.61, 6.7, 22.72], [-9.98, 7.45, 22.83], [-13.49, 7.48, 24.69], [2.53, 3.37, 24.83], [-1.84, 6.68, 24.8], [-10.8, 10.97, 24.91], [-9.86, 7.63, 26.84], [1.53, 6.72, 26.97], [-0.82, 3.31, 26.93], [1.49, 4.12, 27.12], [-10.71, 10.64, 29.04], [-15.66, 6.66, 29.08], [2.69, 3.21, 29.07], [-13.21, 7.54, 29.06], [0.6, 7.33, 7.59], [-4.13, 3.09, 8.36], [-8.33, 6.54, 8.45], [-1.73, 4.19, 7.96], [-1.06, 0.88, 9.97], [-5.39, 6.7, 9.98], [-2.78, 10.01, 10.08], [-5.56, 4.11, 10.25], [-2.07, 4.09, 12.1], [-8.83, 6.69, 12.22], [-4.39, 3.35, 12.23], [0.58, 7.61, 12.28], [-5.45, 4.27, 14.21], [-2.8, 10.04, 14.31], [-5.34, 6.7, 14.31], [-1.16, 0.75, 14.42], [0.44, 7.45, 16.31], [-4.41, 3.35, 16.42], [-8.82, 6.7, 16.42], [-1.97, 4.27, 16.52], [-1.04, 0.92, 18.41], [-5.34, 6.7, 18.52], [-2.8, 10.04, 18.52], [-5.57, 4.1, 18.62], [-2.1, 4.1, 20.52], [-8.82, 6.7, 20.62], [-4.41, 3.35, 20.62], [0.57, 7.61, 20.72], [-5.45, 4.27, 22.62], [-2.8, 10.04, 22.72], [-5.34, 6.7, 22.72], [-1.16, 0.75, 22.83], [0.45, 7.48, 24.72], [-4.43, 3.39, 24.9], [-8.83, 6.7, 24.84], [-1.94, 4.24, 24.96], [-1.06, 0.87, 26.88], [-5.38, 6.73, 26.84], [-7.87, 3.33, 26.94], [-5.58, 4.14, 27.2], [-2.02, 4.0, 28.93], [-1.61, 6.57, 28.67], [-4.32, 3.15, 29.07], [0.72, 7.46, 29.35], [-7.47, 11.13, 52.87], [-4.72, 10.83, 52.31], [-6.41, 8.6, 50.18], [-7.45, 11.15, 48.15], [-4.71, 10.85, 47.19], [-7.46, 11.14, 45.2], [-4.72, 10.84, 44.24], [-6.41, 8.6, 42.22], [-7.45, 11.15, 40.2], [-4.71, 10.85, 39.24], [-7.46, 11.14, 37.25], [-4.72, 10.84, 36.29], [-6.37, 8.63, 34.21], [-7.25, 10.98, 31.72], [-9.34, 4.06, 31.41], [-0.57, 0.61, 52.87], [-13.58, 7.0, 52.31], [-10.19, 11.46, 50.18], [-0.55, 0.63, 48.15], [-13.57, 7.02, 47.19], [-0.56, 0.62, 45.2], [-13.58, 7.01, 44.24], [-10.19, 11.47, 42.22], [-0.55, 0.63, 40.2], [-13.57, 7.02, 39.24], [-0.56, 0.62, 37.25], [-13.58, 7.01, 36.29], [-10.19, 11.52, 34.28], [-0.55, 0.54, 32.05], [-13.36, 7.03, 31.51], [-11.9, 9.22, 52.87], [-9.15, 8.91, 52.31], [-10.84, 6.68, 50.18], [-11.88, 9.24, 48.15], [-9.14, 8.93, 47.19], [-11.9, 9.23, 45.2], [-9.15, 8.92, 44.24], [-10.84, 6.69, 42.22], [-11.88, 9.24, 40.2], [-9.14, 8.93, 39.24], [-11.9, 9.23, 37.25], [-9.15, 8.92, 36.29], [-10.81, 6.68, 34.28], [-11.98, 9.35, 32.56], [-9.52, 9.2, 31.12], [-4.35, 3.48, 52.87], [-1.59, 3.18, 52.31], [1.8, 7.64, 50.18], [-4.33, 3.5, 48.15], [-1.58, 3.19, 47.19], [-4.34, 3.49, 45.2], [-1.59, 3.18, 44.24], [1.8, 7.65, 42.22], [-4.33, 3.5, 40.2], [-1.58, 3.19, 39.24], [-4.34, 3.49, 37.25], [-1.59, 3.18, 36.29], [1.85, 7.64, 34.26], [-4.4, 3.77, 31.9], [-1.44, 3.22, 31.34], [0.09, 5.39, 52.87], [2.84, 5.09, 52.31], [1.15, 2.86, 50.18], [0.1, 5.41, 48.15], [2.85, 5.11, 47.19], [0.09, 5.41, 45.2], [2.84, 5.1, 44.24], [1.15, 2.86, 42.22], [0.1, 5.41, 40.2], [2.85, 5.11, 39.24], [0.09, 5.41, 37.25], [2.84, 5.1, 36.29], [1.07, 2.79, 34.35], [0.13, 5.35, 32.55], [2.65, 5.07, 31.32], [-8.12, 6.35, 52.87], [-5.37, 6.04, 52.31], [-7.06, 3.81, 50.18], [-8.11, 6.37, 48.15], [-5.36, 6.06, 47.19], [-8.12, 6.36, 45.2], [-5.37, 6.05, 44.24], [-7.06, 3.82, 42.22], [-8.11, 6.37, 40.2], [-5.36, 6.06, 39.24], [-8.12, 6.36, 37.25], [-5.37, 6.05, 36.29], [-7.05, 3.91, 34.24], [-8.26, 6.62, 32.17], [-5.45, 6.52, 31.24], [-3.69, 8.26, 52.87], [-0.94, 7.96, 52.31], [-2.63, 5.73, 50.18], [-3.67, 8.28, 48.15], [-0.93, 7.98, 47.19], [-3.69, 8.28, 45.2], [-0.94, 7.97, 44.24], [-2.63, 5.73, 42.22], [-3.67, 8.28, 40.2], [-0.93, 7.98, 39.24], [-3.69, 8.28, 37.25], [-0.94, 7.97, 36.29], [-2.63, 5.74, 34.3], [-3.47, 8.25, 32.4], [-0.74, 7.9, 31.52]], "largest_force_eV_per_A": 0.058}, "notes_on_the_results": {"warnings": ["The comparison with measurements had no search of the whole zone, and took every spin–orbit shift from r²SCAN, so it doesn't test how the edges of SrMg₂Bi₂ are found here."]}, "run_times": ["structure search with the learned potential PET-MAD and D3 (237 atoms): 409 s on 16 vCPUs (AMD EPYC).", "r²SCAN+rVV10 potentials and edges of a bulk crystal in our DFT code, 2 runs (5 to 8 atoms): 5 to 6 s each on 16 vCPUs (AMD EPYC).", "HSE06 band edges of a bulk crystal in our DFT code, 2 runs (5 to 8 atoms): 10 to 21 s each on 16 vCPUs (AMD EPYC).", "r²SCAN+rVV10 relaxation of a slab in our DFT code, 3 runs (105 to 237 atoms): 264 to 2,198 s each on 16 vCPUs (Intel Xeon).", "r²SCAN+rVV10 single point of a slab in our DFT code (237 atoms): 498 s on 60 vCPUs (Intel Xeon).", "r²SCAN+rVV10 single point of a slab in our DFT code, 2 runs (105 to 132 atoms): 207 to 241 s each on 16 vCPUs (Intel Xeon).", "HSE06 band edges of MgGeAs₂, at listed points and over the zone, in our DFT code (8 atoms): 18 s on 16 vCPUs (AMD EPYC).", "HSE06 band edges of SrMg₂Bi₂, at listed points and over the zone, in our DFT code (5 atoms): 22 s on 16 vCPUs (Intel Xeon).", "HSE06 band edges of SrMg₂Bi₂ over the zone, without and with spin–orbit coupling, each started from r²SCAN, in our DFT code (5 atoms): 219 s on 16 vCPUs (Intel Xeon)."]}